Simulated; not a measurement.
{"property": "segregation of a dopant, solute or vacancy to a planar fault", "host": "Nb", "host_structure": "bcc", "fault": "top of the slip by 1/2[1 -1 1] on (1 1 0)", "guest": "Se on a site of Nb", "series": ["Guests on sites of Nb at the top of the slip by 1/2[1 -1 1] on (1 1 0) in bcc Nb"], "definition": "A segregation energy is that of the cell with the guest at a site, less that with it at the reference, 10.6 Å from the fault's middle. A negative one means that the fault binds the guest. The crystal has slipped by 0.50 of the vector, where its energy is highest, so a negative one lowers the barrier to slip.", "method": "r²SCAN, with plane waves and PAW, in a fixed periodic cell of 108 sites, in which the faults lie 21 Å apart and the guest 9.3 Å from its images. The learned potential PET-MAD, which knows no charge, relaxed 15 starts, with the guest or its neighbours pushed off each site. r²SCAN relaxed every atom, from each ideal site, keeping each start's symmetry, with each atomic plane's centre held sideways. The plane waves faded out smoothly about a cutoff of 450 eV, with Gaussian smearing of 0.2 eV, and energies are taken to zero width. It was relaxed on 4×3×1 k-points, and its energy is on 7×6×2 (generalised). The DFT code's search for lower electronic states ran on each final structure, on the coarser mesh, and included magnetic ones. PBEsol and RPBE repeated the main sites as single points on r²SCAN's structures, at 300 and 300 eV. The structures were scaled by 0.991 for PBEsol and 1.008 for RPBE, which brings the pure host to that functional's own volume. There is no spin–orbit coupling, and no vibration or temperature. Neighbours are listed out to 3.49 Å, or to 1.22 times the nearest one's distance if that is more.", "known_errors": "These segregation energies haven't been checked against measurements. Wider or longer cells, or denser k-meshes, moved the energies of ten substitutional solutes in nonmagnetic elemental metals by 0.005 eV (5%) on average, and at most by 0.02. Larger cells weren't tried in compounds. A search with three times the starts and no symmetry changed one of 13 cases drawn at random, none of them an interstitial, by over 0.01 eV. That was Ni in TiN, by 0.06, which can leave its site in several directions. A metal's expansion is an estimate, corrected by the finer mesh's stress and a guessed stiffness, and can differ by 0.05 Å from its relaxed structure's.", "segregation_energy_on_the_site_nearest_the_fault's_middle_eV": {"r2SCAN": -0.436, "PBEsol": -0.413, "RPBE": -0.407}, "agreement": "The methods agree on the sign. They span 0.029, or 7% of their mean size.", "sites": [{"height_ang": -1.25, "segregation_energy_eV": {"r2SCAN": -0.436, "PBEsol": -0.413, "RPBE": -0.407}, "r2SCAN": {"without_the_guest": {"neighbours_ang": "4 Nb at 2.861, 2 Nb at 2.868, 2 Nb at 2.882, 2 Nb at 3.304, 2 Nb at 3.310", "bader_charge_e": -0.02}, "neighbours_ang": "1 Nb at 2.735, 2 Nb at 2.752, 1 Nb at 2.772, 1 Nb at 2.855, 1 Nb at 2.874, 2 Nb at 2.912, 2 Nb at 3.179, 1 Nb at 3.308, 1 Nb at 3.373", "move_off_the_site_ang": 0.21, "bader_charge_e": -1.22, "segregation_on_the_coarser_mesh_eV": -0.427}}, {"height_ang": -3.6, "segregation_energy_eV": {"r2SCAN": 0.217, "PBEsol": 0.225, "RPBE": 0.192}, "r2SCAN": {"without_the_guest": {"neighbours_ang": "2 Nb at 2.846, 4 Nb at 2.861, 2 Nb at 2.868, 2 Nb at 3.291, 2 Nb at 3.304, 2 Nb at 3.310", "bader_charge_e": 0.02}, "neighbours_ang": "1 Nb at 2.770, 1 Nb at 2.788, 1 Nb at 2.851, 1 Nb at 2.870, 1 Nb at 2.878, 1 Nb at 2.892, 1 Nb at 2.949, 1 Nb at 2.971, 2 Nb at 3.188, 1 Nb at 3.256, 1 Nb at 3.326, 1 Nb at 3.457, 1 Nb at 3.462", "move_off_the_site_ang": 0.13, "bader_charge_e": -1.17, "segregation_on_the_coarser_mesh_eV": 0.228}}, {"height_ang": -5.91, "segregation_energy_eV": {"r2SCAN": 0.088}, "r2SCAN": {"without_the_guest": {"neighbours_ang": "2 Nb at 2.846, 6 Nb at 2.862, 2 Nb at 3.291, 4 Nb at 3.305", "bader_charge_e": 0.01}, "neighbours_ang": "1 Nb at 2.840, 3 Nb at 2.855, 3 Nb at 2.864, 1 Nb at 2.868, 1 Nb at 3.291, 2 Nb at 3.297, 2 Nb at 3.320, 1 Nb at 3.329", "move_off_the_site_ang": 0.03, "bader_charge_e": -1.18, "segregation_on_the_coarser_mesh_eV": 0.103}}, {"height_ang": -8.25, "segregation_energy_eV": {"r2SCAN": -0.011}, "r2SCAN": {"without_the_guest": {"neighbours_ang": "8 Nb at 2.862, 6 Nb at 3.305", "bader_charge_e": 0.0}, "neighbours_ang": "1 Nb at 2.844, 1 Nb at 2.851, 2 Nb at 2.864, 2 Nb at 2.869, 1 Nb at 2.873, 1 Nb at 2.879, 2 Nb at 3.289, 1 Nb at 3.304, 1 Nb at 3.318, 2 Nb at 3.337", "move_off_the_site_ang": 0.03, "bader_charge_e": -1.17, "segregation_on_the_coarser_mesh_eV": 0.003}}, {"height_ang": -10.59, "role": "the reference", "stands_at_eV": 0.0, "r2SCAN": {"without_the_guest": {"neighbours_ang": "8 Nb at 2.861, 6 Nb at 3.304", "bader_charge_e": 0.0}, "neighbours_ang": "4 Nb at 2.857, 4 Nb at 2.870, 6 Nb at 3.308", "move_off_the_site_ang": 0.0, "bader_charge_e": -1.17}}], "change_in_the_fault's_energy_for_each_percent_of_those_sites_mJ_per_m2": {"about": "It's an estimate for dilute guests spread at random, with no segregation. One part sums the energies on the 6 atomic planes of Nb nearest the fault, and is uncertain by about 1.4, from the reference alone. The other is from the fault's own stress, as each per cent changes the lattice by −0.049%, taken as alike along all axes.", "r2SCAN": -6.3, "its_parts": {"from_the_sites": -5.4, "from_the_lattice": -0.9}}, "relaxation_volume_at_the_reference_from_the_cell's_pressure_r2SCAN_ang3": -2.7, "clean_fault_r2SCAN": {"energy_mJ_per_m2": 670, "expansion_along_the_normal_ang": 0.15, "volume_for_each_site_ang3": 18.16}, "perfect_crystal_r2SCAN": {"space_group": "Im-3m (229)", "unstrained_cell_to_which_the_indices_refer": {"a_ang": 3.304, "b_ang": 3.304, "c_ang": 3.304, "alpha": 90.0, "beta": 90.0, "gamma": 90.0}, "bulk_modulus_at_fixed_shape_and_sites_GPa": 174}, "structures_r2SCAN": {"about": "The atoms are those nearest the guest, in Å from it, with z along the fault's normal.", "cell_ang": [[7.629, -5.395, 0.0], [1.907, 10.79, 0.0], [-1.431, 0.0, 21.181]], "at_a_height_of_-1.25_ang": ["Se 0.000 0.000 0.000", "Nb -0.988 -1.328 -2.177", "Nb 0.902 -2.590 0.222", "Nb 1.013 1.370 -2.163", "Nb -0.867 2.623 0.230", "Nb -2.850 0.045 0.168", "Nb 2.869 -0.003 0.175", "Nb 1.380 0.027 2.562", "Nb -1.381 0.041 2.565", "Nb 1.924 -1.337 -2.149", "Nb -1.894 1.379 -2.149", "Nb -1.941 -2.670 0.229", "Nb 1.964 2.731 0.235", "Nb -0.471 -2.777 2.737", "Nb 0.487 2.820 2.746", "Nb 0.015 0.022 -4.470", "Nb 2.373 -2.695 2.669", "Nb -2.363 2.756 2.676", "Nb -0.016 -4.005 -2.106", "Nb 0.029 4.052 -2.104", "Nb -3.839 -1.312 -2.127", "Nb 3.847 1.363 -2.126", "Nb -3.798 2.717 0.207", "Nb -4.217 0.016 2.691", "Nb -3.331 -2.681 2.740", "Nb 3.359 2.713 2.745", "Nb 0.489 -1.314 4.984", "Nb -0.482 1.361 4.990", "Nb 0.954 -2.666 -4.446", "Nb -0.927 2.708 -4.444"], "at_the_reference": ["Se 0.000 0.000 0.000", "Nb 0.957 1.346 -2.330", "Nb -0.957 -1.346 2.330", "Nb 0.955 1.347 2.332", "Nb -0.955 -1.347 -2.332", "Nb -0.955 2.705 0.000", "Nb 0.955 -2.705 0.000", "Nb 2.870 -0.003 -0.003", "Nb -2.870 0.003 0.003", "Nb 1.911 2.699 0.000", "Nb -1.911 -2.699 0.000", "Nb -1.914 1.355 2.334", "Nb -1.914 1.353 -2.336", "Nb 1.914 -1.353 2.336", "Nb 1.914 -1.355 -2.334", "Nb 0.002 0.001 -4.658", "Nb -0.002 -0.001 4.658", "Nb -0.003 4.041 -2.332", "Nb 0.003 -4.041 2.332", "Nb -0.004 4.041 2.331", "Nb 3.814 1.342 2.330", "Nb -3.814 -1.342 -2.330", "Nb 0.004 -4.041 -2.331", "Nb 3.813 1.344 -2.331", "Nb -3.813 -1.344 2.331", "Nb 3.815 -2.697 0.000"]}, "run_times": ["r²SCAN relaxation of the perfect crystal, in the DFT code (1 atoms): 10 s on 8 vCPUs (AMD EPYC).", "r²SCAN single points of the perfect crystal, in the DFT code (9 atoms): 92 s on 8 vCPUs (AMD EPYC).", "r²SCAN relaxations and single points along a slip, in the DFT code (9 atoms): 544 s on 16 vCPUs (AMD EPYC).", "a search of a guest's sites and forms on the learned potential PET-MAD (108 atoms): 32 s on 16 vCPUs (Intel Xeon).", "r²SCAN runs of the wide cell without a guest, in the DFT code, 2 runs (108 atoms): 332 to 439 s each on 16 vCPUs (AMD EPYC, Intel Xeon).", "r²SCAN relaxation and single point of a guest at one site, in the DFT code, 5 runs (108 atoms): 1,794 to 8,739 s each on 16 vCPUs (AMD EPYC, Intel Xeon, Intel Xeon 6975P-C).", "PBEsol search for the perfect crystal's volume, in the DFT code (1 atoms): 4 s on 8 vCPUs (AMD EPYC).", "PBEsol single points on r²SCAN's structures, in the DFT code, 3 runs (108 atoms): 604 to 857 s each on 16 vCPUs (AMD EPYC 9755, Intel Xeon Platinum 8488C).", "RPBE search for the perfect crystal's volume, in the DFT code (1 atoms): 4 s on 8 vCPUs (AMD EPYC).", "RPBE single points on r²SCAN's structures, in the DFT code, 3 runs (108 atoms): 599 to 706 s each on 16 vCPUs (AMD EPYC 9755, Intel Xeon 6975P-C)."]}